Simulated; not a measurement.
{"series": "The cleavage of wurtzite AlN on (1 0 -1 0), with guests on Al sites, 1 in 4 cells", "what_changes": "the guest", "about": "These values are gathered from the members' own records, and the series may have further members that aren't given here. A pair of members is compared in the methods that have both. The methods disagree on it if two put it in opposite orders, each by more than any stated margin, and it's otherwise too close to tell if one is within that margin. Signs are counted likewise. A percentage is null where the mean size is within the margin. Agreement between methods doesn't show that they're right.", "quantities": [{"quantity": "the change in the relaxed work of separation, in eV for each guest", "methods_and_checks": ["The work of separation is the energy to part the crystal at a cut, per unit area, and so is the sum of the two new faces' energies. The rigid one moves the two sides apart with no atom relaxed, and the traction is its slope with the opening. The relaxed work's change for each guest is the guest's energy on the new face less that in the crystal, which is the segregation energy in Rice and Wang's theory of embrittlement. A negative one weakens the crystal. The number of guests is fixed, as in a fast fracture, and every cell is neutral. r²SCAN relaxed a member in VASP 6.6.1 (a patched build), and any other functional is a single point on its structures, strained to its own lattice but for HSE06 and r²SCAN+rVV10. Values of this sort haven't been checked against measurements."], "members": [{"member": "Be", "note": "The clean slab's relaxation reaches its held middle, whose bonds changed by up to 1.4% and whose forces reach 0.5 eV/Å. So a thicker slab may give a lower work.", "r2SCAN": -2.01, "PBEsol": -1.97, "r2SCAN+rVV10": -2.05, "HSE06": -2.07}, {"member": "B", "note": "The clean slab's relaxation reaches its held middle, whose bonds changed by up to 1.4% and whose forces reach 0.5 eV/Å. So a thicker slab may give a lower work.", "r2SCAN": -2.39, "PBEsol": -2.18, "r2SCAN+rVV10": -2.37, "HSE06": -2.33}, {"member": "C", "note": "The clean slab's relaxation reaches its held middle, whose bonds changed by up to 1.4% and whose forces reach 0.5 eV/Å. So a thicker slab may give a lower work.", "r2SCAN": -3.75, "PBEsol": -3.65, "r2SCAN+rVV10": -3.75, "HSE06": -3.75}, {"member": "Mg", "note": "The clean slab's relaxation reaches its held middle, whose bonds changed by up to 1.4% and whose forces reach 0.5 eV/Å. So a thicker slab may give a lower work.", "r2SCAN": -1.8, "PBEsol": -1.6, "r2SCAN+rVV10": -1.86, "HSE06": -2.03}, {"member": "Si", "note": "The clean slab's relaxation reaches its held middle, whose bonds changed by up to 1.4% and whose forces reach 0.5 eV/Å. So a thicker slab may give a lower work.", "r2SCAN": -2.83, "PBEsol": -2.17, "r2SCAN+rVV10": -2.81, "HSE06": -2.82}, {"member": "Ca", "note": "The clean slab's relaxation reaches its held middle, whose bonds changed by up to 1.4% and whose forces reach 0.5 eV/Å. So a thicker slab may give a lower work.", "r2SCAN": -3.6, "PBEsol": -3.17, "r2SCAN+rVV10": -3.64, "HSE06": -3.95}, {"member": "Sc", "note": "The clean slab's relaxation reaches its held middle, whose bonds changed by up to 1.4% and whose forces reach 0.5 eV/Å. So a thicker slab may give a lower work.", "r2SCAN": -1.05, "PBEsol": -1.1, "r2SCAN+rVV10": -1.07, "HSE06": -0.98}, {"member": "Mn", "note": "The clean slab's relaxation reaches its held middle, whose bonds changed by up to 1.4% and whose forces reach 0.5 eV/Å. So a thicker slab may give a lower work.", "r2SCAN": -1.36, "PBEsol": -1.42, "r2SCAN+rVV10": -1.36, "HSE06": -1.37}, {"member": "Fe", "note": "The clean slab's relaxation reaches its held middle, whose bonds changed by up to 1.4% and whose forces reach 0.5 eV/Å. So a thicker slab may give a lower work.", "r2SCAN": -0.59, "PBEsol": -0.73, "r2SCAN+rVV10": -0.59, "HSE06": -0.56}, {"member": "Zn", "note": "The clean slab's relaxation reaches its held middle, whose bonds changed by up to 1.4% and whose forces reach 0.5 eV/Å. So a thicker slab may give a lower work.", "r2SCAN": -1.57, "PBEsol": -1.45, "r2SCAN+rVV10": -1.59, "HSE06": -1.82}, {"member": "Ga", "note": "The clean slab's relaxation reaches its held middle, whose bonds changed by up to 1.4% and whose forces reach 0.5 eV/Å. So a thicker slab may give a lower work.", "r2SCAN": -0.3, "PBEsol": -0.43, "r2SCAN+rVV10": -0.31, "HSE06": -0.28}, {"member": "Ge", "note": "The clean slab's relaxation reaches its held middle, whose bonds changed by up to 1.4% and whose forces reach 0.5 eV/Å. So a thicker slab may give a lower work.", "r2SCAN": -2.93, "PBEsol": -2.72, "r2SCAN+rVV10": -2.93, "HSE06": -2.91}, {"member": "Y", "note": "The clean slab's relaxation reaches its held middle, whose bonds changed by up to 1.4% and whose forces reach 0.5 eV/Å. So a thicker slab may give a lower work.", "r2SCAN": -2.23, "PBEsol": -2.11, "r2SCAN+rVV10": -2.25, "HSE06": -2.13}, {"member": "Cd", "note": "The clean slab's relaxation reaches its held middle, whose bonds changed by up to 1.4% and whose forces reach 0.5 eV/Å. So a thicker slab may give a lower work.", "r2SCAN": -2.02, "PBEsol": -1.81, "r2SCAN+rVV10": -2.01, "HSE06": -2.21}, {"member": "In", "note": "The clean slab's relaxation reaches its held middle, whose bonds changed by up to 1.4% and whose forces reach 0.5 eV/Å. So a thicker slab may give a lower work.", "r2SCAN": -0.66, "PBEsol": -0.73, "r2SCAN+rVV10": -0.65, "HSE06": -0.6}, {"member": "Sn", "note": "The clean slab's relaxation reaches its held middle, whose bonds changed by up to 1.4% and whose forces reach 0.5 eV/Å. So a thicker slab may give a lower work.", "r2SCAN": -3.32, "PBEsol": -3.03, "r2SCAN+rVV10": -3.3, "HSE06": -3.21}], "agreement": {"margin": 0.03, "all methods": {"on_each_member's_sign": {"agree": 16, "disagree": 0}, "on_each_pair's_order": {"agree": 114, "disagree": 3, "too_close_to_tell": 3}}, "PBEsol against r2SCAN": {"on_each_member's_sign": {"agree": 16, "disagree": 0}, "on_each_pair's_order": {"agree": 116, "disagree": 0, "too_close_to_tell": 4}, "mean_difference": 0.134, "mean_absolute_difference_as_percent_of_the_mean_size": 9.4, "mean_absolute_difference_in_changes_between_members_as_percent_of_their_mean_size": 18.7}, "r2SCAN+rVV10 against r2SCAN": {"on_each_member's_sign": {"agree": 16, "disagree": 0}, "on_each_pair's_order": {"agree": 119, "disagree": 0, "too_close_to_tell": 1}, "mean_difference": -0.00812, "mean_absolute_difference_as_percent_of_the_mean_size": 0.9, "mean_absolute_difference_in_changes_between_members_as_percent_of_their_mean_size": 2.1}, "HSE06 against r2SCAN": {"on_each_member's_sign": {"agree": 16, "disagree": 0}, "on_each_pair's_order": {"agree": 117, "disagree": 2, "too_close_to_tell": 1}, "mean_difference": -0.0381, "mean_absolute_difference_as_percent_of_the_mean_size": 4.8, "mean_absolute_difference_in_changes_between_members_as_percent_of_their_mean_size": 11.9}}}, {"quantity": "the change in the peak of the rigid traction, in per cent", "methods_and_checks": ["The work of separation is the energy to part the crystal at a cut, per unit area, and so is the sum of the two new faces' energies. The rigid one moves the two sides apart with no atom relaxed, and the traction is its slope with the opening. The relaxed work's change for each guest is the guest's energy on the new face less that in the crystal, which is the segregation energy in Rice and Wang's theory of embrittlement. A negative one weakens the crystal. The number of guests is fixed, as in a fast fracture, and every cell is neutral. r²SCAN relaxed a member in VASP 6.6.1 (a patched build), and any other functional is a single point on its structures, strained to its own lattice but for HSE06 and r²SCAN+rVV10. Values of this sort haven't been checked against measurements."], "members": [{"member": "Be", "note": "The clean slab's relaxation reaches its held middle, whose bonds changed by up to 1.4% and whose forces reach 0.5 eV/Å. So a thicker slab may give a lower work.", "r2SCAN": -2.8, "PBEsol": -2.0, "r2SCAN+rVV10": -2.7}, {"member": "B", "note": "The clean slab's relaxation reaches its held middle, whose bonds changed by up to 1.4% and whose forces reach 0.5 eV/Å. So a thicker slab may give a lower work.", "r2SCAN": 0.0, "PBEsol": 1.1, "r2SCAN+rVV10": 0.0}, {"member": "C", "note": "The clean slab's relaxation reaches its held middle, whose bonds changed by up to 1.4% and whose forces reach 0.5 eV/Å. So a thicker slab may give a lower work.", "r2SCAN": 4.3, "PBEsol": 5.8, "r2SCAN+rVV10": 4.3}, {"member": "Mg", "note": "The clean slab's relaxation reaches its held middle, whose bonds changed by up to 1.4% and whose forces reach 0.5 eV/Å. So a thicker slab may give a lower work.", "r2SCAN": -7.1, "PBEsol": -6.5, "r2SCAN+rVV10": -6.9}, {"member": "Si", "note": "The clean slab's relaxation reaches its held middle, whose bonds changed by up to 1.4% and whose forces reach 0.5 eV/Å. So a thicker slab may give a lower work.", "r2SCAN": -7.7, "PBEsol": -6.2, "r2SCAN+rVV10": -7.4}, {"member": "Ca", "note": "The clean slab's relaxation reaches its held middle, whose bonds changed by up to 1.4% and whose forces reach 0.5 eV/Å. So a thicker slab may give a lower work.", "r2SCAN": -9.2, "PBEsol": -8.8, "r2SCAN+rVV10": -9.0}, {"member": "Sc", "note": "The clean slab's relaxation reaches its held middle, whose bonds changed by up to 1.4% and whose forces reach 0.5 eV/Å. So a thicker slab may give a lower work.", "r2SCAN": -4.7, "PBEsol": -4.2, "r2SCAN+rVV10": -4.5}, {"member": "Mn", "note": "The clean slab's relaxation reaches its held middle, whose bonds changed by up to 1.4% and whose forces reach 0.5 eV/Å. So a thicker slab may give a lower work.", "r2SCAN": -6.4, "PBEsol": -5.7, "r2SCAN+rVV10": -6.2}, {"member": "Fe", "note": "The clean slab's relaxation reaches its held middle, whose bonds changed by up to 1.4% and whose forces reach 0.5 eV/Å. So a thicker slab may give a lower work.", "r2SCAN": -3.2, "PBEsol": -3.1, "r2SCAN+rVV10": -3.1}, {"member": "Zn", "note": "The clean slab's relaxation reaches its held middle, whose bonds changed by up to 1.4% and whose forces reach 0.5 eV/Å. So a thicker slab may give a lower work.", "r2SCAN": -5.6, "PBEsol": -4.9, "r2SCAN+rVV10": -5.4}, {"member": "Ga", "note": "The clean slab's relaxation reaches its held middle, whose bonds changed by up to 1.4% and whose forces reach 0.5 eV/Å. So a thicker slab may give a lower work.", "r2SCAN": -1.0, "PBEsol": -0.8, "r2SCAN+rVV10": -0.9}, {"member": "Ge", "note": "The clean slab's relaxation reaches its held middle, whose bonds changed by up to 1.4% and whose forces reach 0.5 eV/Å. So a thicker slab may give a lower work.", "r2SCAN": -12.5, "PBEsol": -11.3, "r2SCAN+rVV10": -12.1}, {"member": "Y", "note": "The clean slab's relaxation reaches its held middle, whose bonds changed by up to 1.4% and whose forces reach 0.5 eV/Å. So a thicker slab may give a lower work.", "r2SCAN": -6.7, "PBEsol": -6.1, "r2SCAN+rVV10": -6.5}, {"member": "Cd", "note": "The clean slab's relaxation reaches its held middle, whose bonds changed by up to 1.4% and whose forces reach 0.5 eV/Å. So a thicker slab may give a lower work.", "r2SCAN": -7.5, "PBEsol": -6.7, "r2SCAN+rVV10": -7.2}, {"member": "In", "note": "The clean slab's relaxation reaches its held middle, whose bonds changed by up to 1.4% and whose forces reach 0.5 eV/Å. So a thicker slab may give a lower work.", "r2SCAN": -3.1, "PBEsol": -2.8, "r2SCAN+rVV10": -2.9}, {"member": "Sn", "note": "The clean slab's relaxation reaches its held middle, whose bonds changed by up to 1.4% and whose forces reach 0.5 eV/Å. So a thicker slab may give a lower work.", "r2SCAN": -12.2, "PBEsol": -11.2, "r2SCAN+rVV10": -11.9}], "agreement": {"margin": 1.0, "all methods": {"on_each_member's_sign": {"agree": 14, "disagree": 0, "too_close_to_tell": 2}, "on_each_pair's_order": {"agree": 103, "disagree": 0, "too_close_to_tell": 17}}, "PBEsol against r2SCAN": {"on_each_member's_sign": {"agree": 14, "disagree": 0, "too_close_to_tell": 2}, "on_each_pair's_order": {"agree": 103, "disagree": 0, "too_close_to_tell": 17}, "mean_difference": 0.75, "mean_absolute_difference_as_percent_of_the_mean_size": 12.8, "mean_absolute_difference_in_changes_between_members_as_percent_of_their_mean_size": 9.8}, "r2SCAN+rVV10 against r2SCAN": {"on_each_member's_sign": {"agree": 14, "disagree": 0, "too_close_to_tell": 2}, "on_each_pair's_order": {"agree": 104, "disagree": 0, "too_close_to_tell": 16}, "mean_difference": 0.187, "mean_absolute_difference_as_percent_of_the_mean_size": 3.2, "mean_absolute_difference_in_changes_between_members_as_percent_of_their_mean_size": 2.4}}}]}